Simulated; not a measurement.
{"series": "Pairs of O on a site of N with a defect on a site of Si in orthorhombic Si2N2O, at the charge 0", "what_changes": "the partner", "about": "These values are gathered from the members' own records, and the series may have further members that aren't given here. A pair of members is compared in the methods that have both. The methods disagree on it if two put it in opposite orders, each by more than any stated margin, and it's otherwise too close to tell if one is within that margin. Signs are counted likewise. A percentage is null where the mean size is within the margin. Agreement between methods doesn't show that they're right.", "quantities": [{"quantity": "the relaxation volume, in Å³", "methods_and_checks": ["Plane-wave PAW DFT, from supercells' stresses, with each method on its own lattice. Against measurements, and as a share of their mean size, HSE06 missed the volumes of 12 dopants in Si, Ge, GaAs and diamond by 20% on average, the pressure shifts of 16 levels in Si, Ge, GaAs and InP by 19%, and the traceless dipoles of 6 defects in Si and diamond by 26%, with every clear sign right. Most of those levels' shifts are largely the band's own. No other host was checked, and so no oxide or nitride."], "members": [{"member": "Al on a site of Si", "HSE06": 3.1, "DD-r²SCAN": 2.9, "r²SCAN": 3.1, "HSEsol": 2.9}, {"member": "B on a site of Si", "HSE06": -6.5, "DD-r²SCAN": -6.5, "r²SCAN": -6.6, "HSEsol": -6.7}, {"member": "a vacancy of Si", "HSE06": -11.5, "DD-r²SCAN": -11.9, "r²SCAN": -11.5}], "agreement": {"margin": 0.7, "all methods": {"on_each_member's_sign": {"agree": 3, "disagree": 0}, "on_each_pair's_order": {"agree": 3, "disagree": 0}}, "DD-r²SCAN against HSE06": {"on_each_member's_sign": {"agree": 3, "disagree": 0}, "on_each_pair's_order": {"agree": 3, "disagree": 0}, "mean_difference": -0.2, "mean_absolute_difference_as_percent_of_the_mean_size": 2.8, "mean_absolute_difference_in_changes_between_members_as_percent_of_their_mean_size": 2.7}, "r²SCAN against HSE06": {"on_each_member's_sign": {"agree": 3, "disagree": 0}, "on_each_pair's_order": {"agree": 3, "disagree": 0}, "mean_difference": -0.0333, "mean_absolute_difference_as_percent_of_the_mean_size": 0.5, "mean_absolute_difference_in_changes_between_members_as_percent_of_their_mean_size": 0.7}, "HSEsol against HSE06": {"on_each_member's_sign": {"agree": 2, "disagree": 0}, "on_each_pair's_order": {"agree": 1, "disagree": 0}, "mean_difference": -0.2, "mean_absolute_difference_as_percent_of_the_mean_size": 4.2, "mean_absolute_difference_in_changes_between_members_as_percent_of_their_mean_size": 0.0}}}]}